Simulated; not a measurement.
{"formula": "V3Ge5", "space_group": "Pnna", "property": "Bader charges", "method": {"name": "r²SCAN, with Bader's analysis of the density", "program": "our DFT code", "known_error": "In our tests on over 100 crystals, our DFT code's and VASP's mean charges of an element differed by 0.01 e in the median, and by about 0.3 e at most, in perchlorates, where our DFT code's match a calculation with all the electrons."}, "notes": ["Sites are numbered by element in the order of the structure's list, and are given only where an element's atoms differ by 0.05 e or more.", "A Bader charge is not an oxidation state: in a salt it's usually smaller, and in an alloy it also counts how the atoms share the space.", "Our own script averages the atoms' charges, and gives any maximum of the density on a bond between two like atoms of a non-metal or metalloid to those atoms.", "Electrons between the atoms, as in an electride, count as an atom's unless the density has a maximum there."], "caution": "The crystal's structure or ground state is in some doubt; see the notes after the results.", "values": {"mean_charges_e": {"V": 0.94, "Ge": -0.57}, "charges_of_unlike_sites_e": {"Ge1": -0.51, "Ge2": -0.55, "Ge3": -0.61}, "mean_basin_volumes_Å3": {"V": 10.9, "Ge": 18.4}}, "structure": {"cell": {"a": 5.891, "b": 5.856, "c": 14.446}, "sites": [["V", "4c", 0.25, 0, 0.0395], ["V", "4c", 0.25, 0, 0.3804], ["V", "4c", 0.25, 0, 0.7061], ["Ge", "4d", 0.0893, 0.25, 0.25], ["Ge", "8e", 0.0436, 0.1571, 0.8528], ["Ge", "8e", 0.0862, 0.6838, 0.9504]], "relaxed_in": "r²SCAN", "starting_structure": "a guess, made by putting other elements into another crystal's structure, and relaxing or resizing it with learned potentials"}, "ground_state": {"method": "r²SCAN", "program": "our DFT code", "energy_above_hull_meV_per_atom": 128, "magnetic_order": "ferrimagnetic", "kind_of_order_is_decided_in_this_method": false}, "notes_on_the_results": {"notes": ["The remaining notes are on the crystal's structure and ground state.", "The crystal's relaxation began in space group P-4n2 with 32 atoms in the primitive cell, and didn't keep that symmetry.", "The magnetic order is undecided, since the lowest states are too close to rank with confidence. Only some starts reach its moments, and DFT often gives such a metal moments that the real one lacks, so this one's may not be real."]}, "run_times": {"this_property": ["Our DFT code, r²SCAN single point with Bader charges (32 atoms, 196 k-points, spin-polarised): 13 min on 16 vCPUs (Intel Xeon)."]}}